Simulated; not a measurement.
{"series": "Wet etching by HO₂⁻, as an oxidant, with 2 further water molecules: Ge(SiH₃)–SiH₃, with H or OH on the centre", "what_changes": "the number of OH groups on the centre", "about": "These values are gathered from the members' own records, and the series may have further members that aren't given here. A pair of members is compared in the methods that have both. The methods disagree on it if two put it in opposite orders, each by more than any stated margin, and it's otherwise too close to tell if one is within that margin. Signs are counted likewise. A percentage is null where the mean size is within the margin. Agreement between methods doesn't show that they're right.", "quantities": [{"quantity": "the free-energy barrier at 25 °C, in kJ/mol, as the largest rise from the separate reactants, their complex or an intermediate", "methods_and_checks": ["Each cluster is a free molecule, whose name gives the bond that breaks after a dash, or as atoms 1 and 2 of its SMILES, and one step's rate isn't a film's etch rate. The functionals' values are def2-TZVPD single points by PySCF 2.15.1, in SMD water unless another continuum is named, on B3LYP-D4's structures, which a learned potential proposed, and with B3LYP-D4's vibrations. Any CCSD(T) is Psi4 1.11's DLPNO, with MP2's correction to the basis limit and ωB97M-V's solvation. The separate reactants are the cluster alone, and the etchant with its waters, each at 1 mol/L but for water, which is pure. Every method's barrier is along the path whose top is the lowest found by ωB97M-V, though it may start from a minimum beside that path, and every method's highest free energy is on that same path, which needn't be the lowest by the other methods. These calculations missed their check against measurements. ωB97M-V's barriers are 13 kJ/mol (17%) off on average for molecules in water, and order 49 of 53 clearly different pairs rightly, but its differences are about as far off as the measured ones are large. Against films' etch rates it's 27 kJ/mol (30%) off for Si, Ge and their compounds, and 44 (54%) too low for metals' oxides. It orders only 24 of 35 clear pairs of films rightly, and wrongly makes nitride faster than silica in dilute HF, and Ge slower than Si in H₂O₂.", "In our oxidations by peroxides, ωB97M-V is on average 14 kJ/mol (about 12% of the barrier) above CCSD(T) at 100 highest saddles whose O–O is over 1.7 Å, by up to 49, but on average level with it at 292 shorter ones. So a barrier with a long O–O is probably too high, and its choice between two mechanisms with unlike O–O lengths is unreliable.", "The products' complex is the lowest oxidised form that was found, which may lie further steps beyond the last saddle."], "members": [{"member": "GeH₂(SiH₃)–SiH₃", "note": "Oxidation in several steps. Its record lists a doubt.", "ωB97M-V": 48.9, "PBE0-D3(BJ)": 42.5, "r²SCAN-D4": 32.7, "LC-ωPBE-D3(BJ)": 74.1, "CCSD(T)": 39.7, "ωB97M-V in C-PCM": 39.6}, {"member": "Ge(SiH₃)(OH)₂–SiH₃", "note": "Oxidation in several steps.", "ωB97M-V": 58.9, "PBE0-D3(BJ)": 45.0, "r²SCAN-D4": 25.9, "LC-ωPBE-D3(BJ)": 62.9, "ωB97M-V in C-PCM": 60.5}], "agreement": {"margin": 4.0, "all methods": {"on_each_member's_sign": {"agree": 2, "disagree": 0}, "on_each_pair's_order": {"agree": 0, "disagree": 1}}, "PBE0-D3(BJ) against ωB97M-V": {"on_each_member's_sign": {"agree": 2, "disagree": 0}, "on_each_pair's_order": {"agree": 0, "disagree": 0, "too_close_to_tell": 1}, "mean_difference": -10.1, "mean_absolute_difference_as_percent_of_the_mean_size": 18.8, "mean_absolute_difference_in_changes_between_members_as_percent_of_their_mean_size": 75.0}, "r²SCAN-D4 against ωB97M-V": {"on_each_member's_sign": {"agree": 2, "disagree": 0}, "on_each_pair's_order": {"agree": 0, "disagree": 1}, "mean_difference": -24.6, "mean_absolute_difference_as_percent_of_the_mean_size": 45.6, "mean_absolute_difference_in_changes_between_members_as_percent_of_their_mean_size": 168.0}, "LC-ωPBE-D3(BJ) against ωB97M-V": {"on_each_member's_sign": {"agree": 2, "disagree": 0}, "on_each_pair's_order": {"agree": 0, "disagree": 1}, "mean_difference": 14.6, "mean_absolute_difference_as_percent_of_the_mean_size": 27.1, "mean_absolute_difference_in_changes_between_members_as_percent_of_their_mean_size": 212.0}, "ωB97M-V in C-PCM against ωB97M-V": {"on_each_member's_sign": {"agree": 2, "disagree": 0}, "on_each_pair's_order": {"agree": 1, "disagree": 0}, "mean_difference": -3.85, "mean_absolute_difference_as_percent_of_the_mean_size": 10.1, "mean_absolute_difference_in_changes_between_members_as_percent_of_their_mean_size": 109.0}}}, {"quantity": "the path's highest free energy above the separate reactants at 25 °C, in kJ/mol", "methods_and_checks": ["Each cluster is a free molecule, whose name gives the bond that breaks after a dash, or as atoms 1 and 2 of its SMILES, and one step's rate isn't a film's etch rate. The functionals' values are def2-TZVPD single points by PySCF 2.15.1, in SMD water unless another continuum is named, on B3LYP-D4's structures, which a learned potential proposed, and with B3LYP-D4's vibrations. Any CCSD(T) is Psi4 1.11's DLPNO, with MP2's correction to the basis limit and ωB97M-V's solvation. The separate reactants are the cluster alone, and the etchant with its waters, each at 1 mol/L but for water, which is pure. Every method's barrier is along the path whose top is the lowest found by ωB97M-V, though it may start from a minimum beside that path, and every method's highest free energy is on that same path, which needn't be the lowest by the other methods. These calculations missed their check against measurements. ωB97M-V's barriers are 13 kJ/mol (17%) off on average for molecules in water, and order 49 of 53 clearly different pairs rightly, but its differences are about as far off as the measured ones are large. Against films' etch rates it's 27 kJ/mol (30%) off for Si, Ge and their compounds, and 44 (54%) too low for metals' oxides. It orders only 24 of 35 clear pairs of films rightly, and wrongly makes nitride faster than silica in dilute HF, and Ge slower than Si in H₂O₂.", "In our oxidations by peroxides, ωB97M-V is on average 14 kJ/mol (about 12% of the barrier) above CCSD(T) at 100 highest saddles whose O–O is over 1.7 Å, by up to 49, but on average level with it at 292 shorter ones. So a barrier with a long O–O is probably too high, and its choice between two mechanisms with unlike O–O lengths is unreliable.", "The products' complex is the lowest oxidised form that was found, which may lie further steps beyond the last saddle."], "members": [{"member": "GeH₂(SiH₃)–SiH₃", "ωB97M-V": 48.9, "PBE0-D3(BJ)": 42.5, "r²SCAN-D4": 32.7, "LC-ωPBE-D3(BJ)": 74.1, "CCSD(T)": 39.7, "ωB97M-V in C-PCM": 39.6}, {"member": "Ge(SiH₃)(OH)₂–SiH₃", "ωB97M-V": 27.5, "PBE0-D3(BJ)": 27.3, "r²SCAN-D4": 17.6, "LC-ωPBE-D3(BJ)": 62.9, "ωB97M-V in C-PCM": 14.6}], "agreement": {"margin": 4.0, "all methods": {"on_each_member's_sign": {"agree": 2, "disagree": 0}, "on_each_pair's_order": {"agree": 1, "disagree": 0}}, "PBE0-D3(BJ) against ωB97M-V": {"on_each_member's_sign": {"agree": 2, "disagree": 0}, "on_each_pair's_order": {"agree": 1, "disagree": 0}, "mean_difference": -3.3, "mean_absolute_difference_as_percent_of_the_mean_size": 8.6, "mean_absolute_difference_in_changes_between_members_as_percent_of_their_mean_size": 29.0}, "r²SCAN-D4 against ωB97M-V": {"on_each_member's_sign": {"agree": 2, "disagree": 0}, "on_each_pair's_order": {"agree": 1, "disagree": 0}, "mean_difference": -13.0, "mean_absolute_difference_as_percent_of_the_mean_size": 34.2, "mean_absolute_difference_in_changes_between_members_as_percent_of_their_mean_size": 29.4}, "LC-ωPBE-D3(BJ) against ωB97M-V": {"on_each_member's_sign": {"agree": 2, "disagree": 0}, "on_each_pair's_order": {"agree": 1, "disagree": 0}, "mean_difference": 30.3, "mean_absolute_difference_as_percent_of_the_mean_size": 79.3, "mean_absolute_difference_in_changes_between_members_as_percent_of_their_mean_size": 47.7}, "ωB97M-V in C-PCM against ωB97M-V": {"on_each_member's_sign": {"agree": 2, "disagree": 0}, "on_each_pair's_order": {"agree": 1, "disagree": 0}, "mean_difference": -11.1, "mean_absolute_difference_as_percent_of_the_mean_size": 29.1, "mean_absolute_difference_in_changes_between_members_as_percent_of_their_mean_size": 16.8}}}]}